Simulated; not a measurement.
{"formula": "Fr2La6N2Te7", "space_group": "C2/m", "property": "orbital make-up of the electronic states", "method": {"name": "r²SCAN+rVV10, with Löwdin's projections of the states", "program": "our DFT code", "known_error": "In our tests on 61 crystals, our DFT code and VASP agreed within 0.05 eV on a centre and 1 point on a share nine times in ten, but another choice of orbitals often changes a share by 10 to 60% of itself, and typically moves a centre by 0.1 eV, or by 0.3 for an early metal's d and 0.7 for a metal's p."}, "notes": ["Our DFT code projects the states on free atoms' orbitals, made orthogonal by Löwdin's method, and our own script averages over energy, so counts and shares are approximate.", "A shell's centre is the mean energy of the middle 80% of its filled states, over all its element's atoms, and its marks are the means around their 10% and 90% points. Its count includes its share of the bonds, so a formally empty shell has one too.", "What a shell has below the lowest energy that is counted, as in the 2s bands of N, O and F, is left out, so its count can be short.", "Energies are from the valence-band top, and states are counted down to −12 eV, or −17 for Te 5s. A shell may have gaps between its marks, so its centre is a mean and needn't be a level. Weight in a distant band can pull a mark far out, and the centre too.", "The shares of the highest filled and the lowest empty state are means over any states that are degenerate with them. Those within 0.3 eV can differ, since a flatter band nearby can outweigh that state.", "The rest of the states lies in shells that aren't named, such as most elements' outer s, or in no orbital, as between the atoms. Most metals' empty p shells aren't projected on, so their neighbours' counts and shares take in part of that weight.", "The d shell of La is wide enough to take in part of the neighbours' states, so its weight in the filled states can be too high.", "The f shell of La is empty in the free atom, so its count is mixed in from other states, and its weight in the filled states depends much on the projection.", "r²SCAN puts the empty f levels of La too low, so their share of the lowest empty states can be too high.", "These states are calculated without spin–orbit coupling, which would split Te 5p.", "The remaining notes are on the crystal's structure and ground state.", "Nearly all the compounds of Fr from which the hull is built are copies of like elements' compounds, so a missing competing phase is likelier than usual.", "The gap in r²SCAN+rVV10 is typically 20 to 30% too narrow, by our tests.", "With spin–orbit coupling a gap in r²SCAN+rVV10 is usually too narrow, so it needn't be nearer the real one than the gap without."], "structure": {"cell": {"a": 24.826, "b": 4.47, "c": 11.885, "beta": 103.89}, "sites": [["Fr", "4i", 0.0671, 0, 0.6991], ["La", "4i", 0.1621, 0, 0.3969], ["La", "4i", 0.2163, 0, 0.1332], ["La", "4i", 0.4117, 0, 0.8624], ["N", "4i", 0.1378, 0, 0.2], ["Te", "2a", 0, 0, 0], ["Te", "4i", 0.2452, 0, 0.6614], ["Te", "4i", 0.3376, 0, 0.0558], ["Te", "4i", 0.429, 0, 0.596]], "relaxed_in": "r²SCAN+rVV10", "starting_structure": "a guess, made by putting other elements into another crystal's structure, with its cell estimated from like compounds, by learned potentials and a fit to DFT's volumes"}, "values": {"filled_shells": {"La 5d": {"electrons_per_atom": 1.8, "centre_eV": -2.15, "lower_mark_eV": -8.7, "upper_mark_eV": -0.8}, "La 4f": {"electrons_per_atom": 0.2, "centre_eV": -0.96, "lower_mark_eV": -4.0, "upper_mark_eV": -0.3}, "N 2p": {"electrons_per_atom": 3.8, "centre_eV": -1.4, "lower_mark_eV": -2.4, "upper_mark_eV": -0.5}, "Te 5s": {"electrons_per_atom": 1.7, "centre_eV": -9.71, "lower_mark_eV": -10.1, "upper_mark_eV": -9.3}, "Te 5p": {"electrons_per_atom": 4.7, "centre_eV": -1.26, "lower_mark_eV": -2.3, "upper_mark_eV": -0.5}}, "shares_within_0.3_eV_of_the_valence_band_top_percent": {"Te 5p": 70, "N 2p": 15, "La 4f": 8, "La 5d": 5, "the rest": 3}, "shares_within_0.3_eV_of_the_conduction_band_bottom_percent": {"La 5d": 79, "Te 5p": 9, "La 4f": 5, "the rest": 7}, "shares_of_the_highest_filled_state_percent": {"Te 5p": 80, "La 4f": 10, "N 2p": 8, "the rest": 2}, "shares_of_the_lowest_empty_state_percent": {"La 5d": 81, "Te 5p": 8, "La 4f": 2, "the rest": 8}}, "ground_state": {"method": "r²SCAN+rVV10", "program": "our DFT code", "energy_above_hull_meV_per_atom": 32, "magnetic_order": "none"}, "run_times": {"this_property": ["Our DFT code, r²SCAN+rVV10 single point with density of states (17 atoms, 108 k-points, 845-point k-mesh for the density of states): 4.9 min on 16 vCPUs (Intel Xeon)."]}}